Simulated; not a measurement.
{"series": "Paramagnetic pairs with a vacancy of O in hafnon, HfSiO₄, at the charge -3", "what_changes": "its partner (a small v is a vacancy)", "about": "These values are gathered from the members' own records, and the series may have further members that aren't given here. A pair of members is compared in the methods that have both. The methods disagree on it if two put it in opposite orders, each by more than any stated margin, and it's otherwise too close to tell if one is within that margin. Signs are counted likewise. A percentage is null where the mean size is within the margin. Agreement between methods doesn't show that they're right.", "quantities": [{"quantity": "the principal hyperfine coupling of ¹⁷⁷Hf, for the shell and along the axis where it's largest in HSE06, in MHz", "methods_and_checks": ["These are calculated by DFT in VASP, in HSE06, a dielectric-dependent PBE0, r²SCAN and PBEsol, all at HSE06's static structure, with no spin–orbit coupling. Even in the hybrids, a small isotropic part can be off by tens of per cent or more for that reason, as each record's tests on radicals show. Each cell has one k-point. For the same spin density a coupling goes as 1/S. Against measured couplings, HSE06's median error in size was 7% for nuclei other than transition-metal guests' own, which passed our check, and 39% for those, which missed it: d³ and d⁵ ions were too small, and the d⁷ and d⁸ ions of Co, Ni and Cu too large."], "members": [{"member": "v_Hf, S = 1/2", "HSE06": 35.7, "DD-PBE0": 35.6, "r²SCAN": 35.9, "PBEsol": 39.6}, {"member": "v_O, S = 1/2", "HSE06": 117.0, "DD-PBE0": 116.0, "r²SCAN": 122.0}, {"member": "v_Si, S = 1/2", "HSE06": 319.0, "r²SCAN": 318.0}]}, {"quantity": "the principal hyperfine coupling of ¹⁷O, for the shell and along the axis where it's largest in HSE06, in MHz", "methods_and_checks": ["These are calculated by DFT in VASP, in HSE06, a dielectric-dependent PBE0, r²SCAN and PBEsol, all at HSE06's static structure, with no spin–orbit coupling. Even in the hybrids, a small isotropic part can be off by tens of per cent or more for that reason, as each record's tests on radicals show. Each cell has one k-point. For the same spin density a coupling goes as 1/S. Against measured couplings, HSE06's median error in size was 7% for nuclei other than transition-metal guests' own, which passed our check, and 39% for those, which missed it: d³ and d⁵ ions were too small, and the d⁷ and d⁸ ions of Co, Ni and Cu too large."], "members": [{"member": "v_Hf, S = 1/2", "HSE06": -109.0, "DD-PBE0": -110.0, "r²SCAN": -112.0, "PBEsol": -104.0}, {"member": "v_O, S = 1/2", "HSE06": -27.8, "DD-PBE0": -27.8, "r²SCAN": -30.6, "PBEsol": -28.6}, {"member": "v_Si, S = 1/2", "HSE06": -40.4, "DD-PBE0": -40.2, "r²SCAN": -42.4, "PBEsol": -43.2}], "agreement": {"margin": 1.0, "all methods": {"on_each_member's_sign": {"agree": 3, "disagree": 0}, "on_each_pair's_order": {"agree": 3, "disagree": 0}}, "DD-PBE0 against HSE06": {"on_each_member's_sign": {"agree": 3, "disagree": 0}, "on_each_pair's_order": {"agree": 3, "disagree": 0}, "mean_difference": -0.267, "mean_absolute_difference_as_percent_of_the_mean_size": 0.7, "mean_absolute_difference_in_changes_between_members_as_percent_of_their_mean_size": 1.5}, "r²SCAN against HSE06": {"on_each_member's_sign": {"agree": 3, "disagree": 0}, "on_each_pair's_order": {"agree": 3, "disagree": 0}, "mean_difference": -2.6, "mean_absolute_difference_as_percent_of_the_mean_size": 4.4, "mean_absolute_difference_in_changes_between_members_as_percent_of_their_mean_size": 1.2}, "PBEsol against HSE06": {"on_each_member's_sign": {"agree": 3, "disagree": 0}, "on_each_pair's_order": {"agree": 3, "disagree": 0}, "mean_difference": 0.467, "mean_absolute_difference_as_percent_of_the_mean_size": 4.9, "mean_absolute_difference_in_changes_between_members_as_percent_of_their_mean_size": 9.6}}}, {"quantity": "the principal hyperfine coupling of ²⁹Si, for the shell and along the axis where it's largest in HSE06, in MHz", "methods_and_checks": ["These are calculated by DFT in VASP, in HSE06, a dielectric-dependent PBE0, r²SCAN and PBEsol, all at HSE06's static structure, with no spin–orbit coupling. Even in the hybrids, a small isotropic part can be off by tens of per cent or more for that reason, as each record's tests on radicals show. Each cell has one k-point. For the same spin density a coupling goes as 1/S. Against measured couplings, HSE06's median error in size was 7% for nuclei other than transition-metal guests' own, which passed our check, and 39% for those, which missed it: d³ and d⁵ ions were too small, and the d⁷ and d⁸ ions of Co, Ni and Cu too large."], "members": [{"member": "v_Hf, S = 1/2", "HSE06": -951.0, "DD-PBE0": -955.0, "r²SCAN": -960.0, "PBEsol": -891.0}, {"member": "v_O, S = 1/2", "HSE06": 61.4, "DD-PBE0": 63.5, "r²SCAN": 60.3, "PBEsol": 16.2}, {"member": "v_Si, S = 1/2", "HSE06": -49.6, "DD-PBE0": -49.2, "r²SCAN": -49.9, "PBEsol": -55.7}], "agreement": {"margin": 1.0, "all methods": {"on_each_member's_sign": {"agree": 3, "disagree": 0}, "on_each_pair's_order": {"agree": 3, "disagree": 0}}, "DD-PBE0 against HSE06": {"on_each_member's_sign": {"agree": 3, "disagree": 0}, "on_each_pair's_order": {"agree": 3, "disagree": 0}, "mean_difference": -0.5, "mean_absolute_difference_as_percent_of_the_mean_size": 0.6, "mean_absolute_difference_in_changes_between_members_as_percent_of_their_mean_size": 0.6}, "r²SCAN against HSE06": {"on_each_member's_sign": {"agree": 3, "disagree": 0}, "on_each_pair's_order": {"agree": 3, "disagree": 0}, "mean_difference": -3.47, "mean_absolute_difference_as_percent_of_the_mean_size": 1.0, "mean_absolute_difference_in_changes_between_members_as_percent_of_their_mean_size": 0.9}, "PBEsol against HSE06": {"on_each_member's_sign": {"agree": 3, "disagree": 0}, "on_each_pair's_order": {"agree": 3, "disagree": 0}, "mean_difference": 2.9, "mean_absolute_difference_as_percent_of_the_mean_size": 10.5, "mean_absolute_difference_in_changes_between_members_as_percent_of_their_mean_size": 10.4}}}]}